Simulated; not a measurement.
{"formula": "CaPdGa2Al4", "space_group": "P4/mmm", "property": "Bader charges", "method": {"name": "r²SCAN, with Bader's analysis of the density", "program": "our DFT code", "known_error": "In our tests on over 100 crystals, our DFT code's and VASP's mean charges of an element differed by 0.01 e in the median, and by about 0.3 e at most, in perchlorates, where our DFT code's match a calculation with all the electrons."}, "notes": ["A Bader charge is not an oxidation state: in a salt it's usually smaller, and in an alloy it also counts how the atoms share the space.", "Our own script averages the atoms' charges, and gives any maximum of the density on a bond between two like atoms of a non-metal or metalloid to those atoms.", "Electrons between the atoms, as in an electride, count as an atom's unless the density has a maximum there."], "values": {"mean_charges_e": {"Ca": 1.39, "Pd": -3.61, "Ga": -1.87, "Al": 1.49}, "mean_basin_volumes_Å3": {"Ca": 14.4, "Pd": 34.4, "Ga": 29.5, "Al": 10.1}}, "structure": {"cell": {"a": 4.201, "c": 8.409}, "sites": [["Ca", "1a", 0, 0, 0], ["Pd", "1b", 0, 0, 0.5], ["Ga", "2h", 0.5, 0.5, 0.1456], ["Al", "4i", 0, 0.5, 0.3288]], "relaxed_in": "r²SCAN", "starting_structure": "a guess, made by putting other elements into another crystal's structure, and relaxing or resizing it with learned potentials"}, "ground_state": {"method": "r²SCAN", "program": "our DFT code", "energy_above_hull_meV_per_atom": 0, "magnetic_order": "none"}, "run_times": {"this_property": ["Our DFT code, r²SCAN single point with Bader charges (8 atoms, 576 k-points): 14 s on 4 vCPUs (AMD EPYC)."]}}